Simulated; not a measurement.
{"formula": "La2RuRh3", "space_group": "P6_3/mmc", "property": "Bader charges", "method": {"name": "r²SCAN, with Bader's analysis of the density", "program": "our DFT code", "known_error": "In our tests on over 100 crystals, our DFT code's and VASP's mean charges of an element differed by 0.01 e in the median, and by about 0.3 e at most, in perchlorates, where our DFT code's match a calculation with all the electrons."}, "notes": ["A Bader charge is not an oxidation state: in a salt it's usually smaller, and in an alloy it also counts how the atoms share the space.", "Our own script averages the atoms' charges, and gives any maximum of the density on a bond between two like atoms of a non-metal or metalloid to those atoms.", "Electrons between the atoms, as in an electride, count as an atom's unless the density has a maximum there."], "structure": {"cell": {"a": 5.434, "c": 8.787}, "sites": [["La", "4f", "1/3", "2/3", 0.0684], ["Ru", "2a", 0, 0, 0], ["Rh", "6h", 0.8348, 0.6696, 0.25]], "relaxed_in": "r²SCAN", "starting_structure": "a guess, made by putting other elements into a known structure and scaling its cell"}, "values": {"mean_charges_e": {"La": 1.33, "Ru": -0.46, "Rh": -0.73}, "mean_basin_volumes_Å3": {"La": 19.5, "Ru": 18.2, "Rh": 18.4}}, "ground_state": {"method": "r²SCAN", "program": "our DFT code", "energy_above_hull_meV_per_atom": 86, "magnetic_order": "none"}, "run_times": {"this_property": ["Our DFT code, r²SCAN single point with Bader charges (12 atoms, 486 k-points): 48 s on 4 vCPUs (Intel Xeon)."]}}